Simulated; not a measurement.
{"formula": "Mn4Pt15Ga", "space_group": "P4/mmm", "property": "magnetic ground state among collinear orders", "method": {"name": "r²SCAN", "program": "dft", "known_error": "On metals of V to Ni other than oxides and halides in our tests, it told rightly whether a magnet has a net moment or is an antiferromagnet in 82 of 96, made strong magnets' net moments 14% too large on average, and gave moments to 13 of 22 that have no magnetic order. Its competing phases and elements may have used any of our builds. Put on one zero, their energies agreed within 0.13 meV per atom in nine of ten, but about one magnetic run in fifty ended in another state."}, "notes": ["The moments are spins alone, and a site's is that within a sphere whose radius is about 0.4 of its atom's shortest bond.", "A label such as Mn1 counts that element's sites, in the structure's order.", "The values with spin–orbit coupling rest on a further run, with no atom moved and the spins started along c. All the others leave it out.", "The polarisation is averaged over about 0.1 eV.", "Moments that are too large can reverse the polarisation's sign, as they do in iron.", "In our tests r²SCAN made most magnetic metals' net moments too large, a few by over half. A weak moment can be several times too large, and even a large one may not be real."], "caution": "Some of these results are doubtful; see the notes after them.", "values": {"magnetic_order": "ferromagnetic", "kind_of_order_is_decided_in_this_method": true, "net_moment_μB_per_formula_unit": 18.36, "magnetisation_T": 0.72, "site_moments_μB": {"Mn1": 4.07, "Mn2": 4.06, "Pt2": 0.21, "Pt3": 0.17, "Pt4": 0.21, "Pt5": 0.09, "Pt6": 0.2}, "spin_polarisation_at_fermi_level_percent": 23, "with_spin_orbit": {"sizes_of_spin_moments_μB": {"Mn": 4.05, "Pt": {"from": 0.03, "to": 0.2}}, "net_spin_moment_μB_per_formula_unit": 18.18}, "without_it_on_the_same_k_points": {"sizes_of_spin_moments_μB": {"Mn": 4.07, "Pt": {"from": 0.04, "to": 0.21}}, "net_spin_moment_μB_per_formula_unit": 18.34}, "list_of_orders": [{"order": "parallel spins", "energy_meV_per_magnetic_atom": 0}, {"order": "spins opposed in none of the Mn1–Mn1 pairs at 3.91 Å, none of the Mn2–Mn2 pairs at 3.91 Å, none of the Mn1–Mn2 pairs at 3.91 Å and all of the Mn1–Mn1 pairs at 7.81 Å", "energy_meV_per_magnetic_atom": 8.5}, {"order": "spins opposed in none of the Mn1–Mn1 pairs at 3.91 Å, 1/5 of the Mn2–Mn2 pairs at 3.91 Å, none of the Mn1–Mn2 pairs at 3.91 Å and all of the Mn1–Mn1 pairs at 7.81 Å", "energy_meV_per_magnetic_atom": 13.7}, {"order": "spins opposed in all of the Mn1–Mn1 pairs at 3.91 Å, 4/5 of the Mn2–Mn2 pairs at 3.91 Å, none of the Mn1–Mn2 pairs at 3.91 Å and none of the Mn1–Mn1 pairs at 7.81 Å", "energy_meV_per_magnetic_atom": 42}]}, "structure": {"cell": {"a": 3.912, "c": 19.519}, "sites": [["Mn", "2g", 0, 0, 0.1998], ["Mn", "2g", 0, 0, 0.4], ["Pt", "1c", 0.5, 0.5, 0], ["Pt", "2e", 0, 0.5, 0.5], ["Pt", "2h", 0.5, 0.5, 0.1996], ["Pt", "2h", 0.5, 0.5, 0.4001], ["Pt", "4i", 0, 0.5, 0.0997], ["Pt", "4i", 0, 0.5, 0.2999], ["Ga", "1a", 0, 0, 0]], "relaxed_in": "r²SCAN", "starting_structure": "a guess, made by putting other elements into another crystal's structure, and relaxing or resizing it with learned potentials"}, "ground_state": {"method": "r²SCAN", "program": "dft", "energy_above_hull_meV_per_atom": 6}, "notes_on_the_results": {"notes": ["By their coarse meshes of k-points, the list's energies can be several meV off.", "This is the lowest state found from 25 collinear starts. The list's distances and energies, per Mn, are from rougher runs with fewer k-points, on the structure relaxed from parallel spins. With the two compared states relaxed and with the full k-points, the best other state lies 7.8 meV per Mn higher. The list leaves out further states, from +16.0 up."]}}